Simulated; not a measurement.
{"subject": "Segregation of Ar to the Σ7 (321)[-111] symmetric tilt boundary of Mo (bcc)", "series": ["Guests at the Σ7 (321)[-111] symmetric tilt boundary of Mo (bcc), in which the guest changes", "Ar at the grain boundaries of Mo (bcc), in which the boundary changes", "Ar at the Σ7 (321)[-111] symmetric tilt boundary of bcc metals, in which the host changes"], "method": "Plane-wave PAW r²SCAN, at a cutoff of 450 eV, with no spin–orbit coupling, zero-point energy or entropy. The periodic cell has 150 sites and one guest for every 0.93 nm² of the boundary, 9.3 Å from its images. Its size is fixed, and its second boundary, whose atoms are held, is 12.9 Å away. The learned potential PET-MAD proposed forms at the boundary from 66 starts. r²SCAN relaxed 6 of those forms, mostly the likeliest to be lowest. The perfect crystal, in a cell of 128 sites, was searched likewise. The starts had the guest both on sites and in holes, and an atom that it replaces goes to the perfect crystal. A guest beside a vacancy wasn't tried, and a large one may lie lower there. Relaxations ran to 0.015 eV/Å, looser than the program's default, on 4 k-points with a Gaussian smearing of 0.25 eV. Each energy is a single point on 26 k-points, at a smearing of 0.15 eV, with a search for lower electronic states, extrapolated to no smearing. In those the program solves a few k-points and interpolates to the rest, which isn't its default, and the search's trials take a coarser mesh. The other cells' meshes are about as dense. The other methods are such single points on r²SCAN's lowest structures, scaled to their own volume of Mo: PBEsol (330 eV, lengths × 0.9932) and RPBE (330 eV, lengths × 1.008). Neighbours are an element's atoms up to 1.25 times as far as its nearest. A segregation energy is a form's energy less that of the guest's lowest form in the perfect crystal, so a negative one means that the boundary binds it. Whether the guest would dissolve or precipitate isn't tested.", "known_errors": "In our tests on 14 cases in metals, twice the area moved the lowest segregation energy by 0.04 eV on average (6% of the mean size, and at most 0.20 eV), and the change in the work of separation by 0.05 eV on average (5% of the mean size, and at most 0.39 eV). Harder searches on other potentials found a form over 0.05 eV lower, in the bulk or at the boundary, in none of 40 random cases, and on the faces in 1 of 40.", "lab_check": "This sort missed its lab check, of segregation energies in metals. Differences between guests' enthalpies in one metal were off by 0.43 eV, or 139% of their measured size. The median of three of our higher-energy boundaries stood for a polycrystal. Ours is the lowest site's energy at 0 K, while a measurement is made hot, and averages over many sites.", "clean_boundary": {"method": "r²SCAN", "crystal": "bcc", "sigma": 7, "disorientation_deg": 38.21, "energy_J_m2": 1.988, "excess_volume_A": 0.24, "work_of_separation_J_m2": 4.53, "roomiest_hole_radius_A": 2.08, "roomiest_hole_radius_in_the_bulk_A": 1.76, "repeat_in_coincidence_cells": 1, "found_by": "A search of 2,444 trials on interatomic potentials, ranked by the learned PET-MAD, varied the grains' slide, the boundary's number of atoms and its repeat, at the crystal's composition. r²SCAN relaxed the lowest candidates, and this is the lowest of those that ended soundly, or the simplest that ties with it."}, "in_the_perfect_crystal": [{"form": "in place of Mo", "r²SCAN": {"site_without_the_guest": {"neighbours": "14 Mo at a mean 2.91 Å", "Voronoi_volume_A3": 15.6}, "guest_to_neighbours_A": {"Mo": [2.77, 2.77, 2.77, 2.77, 2.78, 2.78, 2.78, 2.78, 3.2, 3.2, 3.2, 3.2, 3.2, 3.2]}, "guest_Voronoi_volume_A3": 16.4, "largest_move_of_the_host_A": 0.05, "guest_Bader_charge_e": -0.3}}], "at_the_boundary": [{"form": "in place of Mo, 0.9 Å from the plane (the roomiest site)", "such_places_per_nm2": 5.38, "r²SCAN": {"site_without_the_guest": {"neighbours": "12 Mo at a mean 2.96 Å", "Voronoi_volume_A3": 18.0}, "guest_off_that_site_A": 0.43, "guest_to_neighbours_A": {"Mo": [2.65, 2.78, 2.92, 2.96, 3.04, 3.12, 3.18, 3.2, 3.22]}, "guest_Voronoi_volume_A3": 20.2, "largest_move_of_the_host_A": 0.2, "guest_Bader_charge_e": -0.22, "segregation_energy_eV": -2.19}}, {"form": "in place of Mo, 0.6 Å from the plane", "such_places_per_nm2": 5.38, "r²SCAN": {"site_without_the_guest": {"neighbours": "13 Mo at a mean 2.92 Å", "Voronoi_volume_A3": 16.4}, "guest_off_that_site_A": 0.69, "guest_to_neighbours_A": {"Mo": [2.54, 2.6, 2.85, 2.93, 2.95, 3.0, 3.01, 3.16]}, "guest_Voronoi_volume_A3": 19.3, "largest_move_of_the_host_A": 0.36, "guest_Bader_charge_e": -0.24, "segregation_energy_eV": -1.76}}, {"form": "in place of Mo, 1.7 Å from the plane", "such_places_per_nm2": 5.38, "r²SCAN": {"site_without_the_guest": {"neighbours": "12 Mo at a mean 2.91 Å", "Voronoi_volume_A3": 17.1}, "guest_off_that_site_A": 0.65, "guest_to_neighbours_A": {"Mo": [2.52, 2.58, 2.84, 2.93, 3.02, 3.03, 3.14, 3.15]}, "guest_Voronoi_volume_A3": 19.1, "largest_move_of_the_host_A": 0.22, "guest_Bader_charge_e": -0.24, "segregation_energy_eV": -1.74}}, {"form": "in place of Mo, 0.3 Å from the plane (the tightest site)", "such_places_per_nm2": 5.38, "r²SCAN": {"site_without_the_guest": {"neighbours": "11 Mo at a mean 2.80 Å", "Voronoi_volume_A3": 15.5}, "guest_off_that_site_A": 0.86, "guest_to_neighbours_A": {"Mo": [2.4, 2.5, 2.61, 2.61, 2.71]}, "guest_Voronoi_volume_A3": 17.5, "largest_move_of_the_host_A": 0.29, "guest_Bader_charge_e": -0.31, "segregation_energy_eV": -1.54}}, {"form": "in place of Mo, 1.8 Å from the plane", "such_places_per_nm2": 5.38, "r²SCAN": {"site_without_the_guest": {"neighbours": "13 Mo at a mean 2.88 Å", "Voronoi_volume_A3": 15.7}, "guest_off_that_site_A": 0.97, "guest_to_neighbours_A": {"Mo": [2.58, 2.62, 2.77, 2.82, 2.86, 2.99, 3.07, 3.15, 3.21]}, "guest_Voronoi_volume_A3": 19.1, "largest_move_of_the_host_A": 1.02, "guest_Bader_charge_e": -0.25, "segregation_energy_eV": -1.5}}, {"form": "interstitial, 0.5 Å from the plane", "such_places_per_nm2": 5.38, "r²SCAN": {"nearest_site_of_the_clean_cell_A": 1.94, "guest_to_neighbours_A": {"Mo": [2.33, 2.36, 2.42, 2.59, 2.6, 2.62]}, "guest_Voronoi_volume_A3": 15.2, "largest_move_of_the_host_A": 0.43, "guest_Bader_charge_e": -0.42, "segregation_energy_eV": -1.03}}], "lowest_form": {"segregation_energy_eV": {"r²SCAN": -2.19, "PBEsol": -1.76, "RPBE": -2.01}, "agreement": "The methods agree on the sign. In r²SCAN, PBEsol and RPBE the boundary binds the guest. They span 0.43 eV, or 20% of the largest."}, "cohesion": {"method": "The cell is parted at the weakest cut that was found for the clean boundary (others may be as weak) by 13 Å of vacuum, with a dipole correction, and relaxed. The change in the work of separation is the guest's energy on the faces less that in its lowest form at the boundary (Rice and Wang's measure), so a positive one strengthens it and a negative one embrittles it. This is ideal brittle parting, with no plasticity, and it matters only as far as the guest gathers there. r²SCAN relaxed 11 of the potential's forms on the faces.", "lab_check": "This sort passed its lab check, of the sign of a guest's effect on cohesion in metals. Most of those measurements are loose, and the size of the change is unchecked.", "with_the_guest_in_its_lowest_form_on_or_just_under_either_face": {"form": "added, 3.3 Å beyond the outermost plane of a face", "r²SCAN": {"guest_to_neighbours_A": {"Mo": [3.39]}, "largest_move_of_the_host_A": 0.04, "guest_Bader_charge_e": -0.02, "change_in_work_function_eV": -0.17, "segregation_energy_eV": -8.57}, "change_in_work_of_separation_eV_per_guest": {"r²SCAN": -6.39, "PBEsol": -6.11, "RPBE": -6.4}, "at_this_coverage": {"r²SCAN": {"J_m2": -1.1, "percent_of_the_clean_work": -24.3}}, "agreement": "The methods agree on the sign. In r²SCAN, PBEsol and RPBE it lowers the work of separation of the boundary. They span 0.29 eV, or 5% of the largest."}, "with_the_guest_left_where_that_cut_finds_it": {"form": "3.2 Å beyond the outermost plane of a face, with one Mo site left empty on the other face", "r²SCAN": {"site_without_the_guest": {"neighbours": "10 Mo at a mean 2.85 Å"}, "guest_to_neighbours_A": {"Mo": [3.43]}, "largest_move_of_the_host_A": 0.09, "guest_Bader_charge_e": -0.02, "change_in_work_function_eV": -0.15, "segregation_energy_eV": -6.9}, "change_in_work_of_separation_eV_per_guest": {"r²SCAN": -4.72, "PBEsol": -4.44, "RPBE": -4.92}, "at_this_coverage": {"r²SCAN": {"J_m2": -0.81, "percent_of_the_clean_work": -18.0}}, "agreement": "The methods agree on the sign. In r²SCAN, PBEsol and RPBE it lowers the work of this parting, which isn't the easiest. They span 0.48 eV, or 10% of the largest."}}, "structure": {"about": "The lowest form at the boundary, relaxed in r²SCAN, in Å, from the guest outwards. The boundary is normal to z.", "cell": [[7.276, 6.806, 0.0], [-6.367, 6.806, 0.0], [0.0, 0.0, 25.746]], "atoms": "Ar 0.00 0.00 0.00; Mo -0.92 2.49 0.03; Mo 0.90 -2.22 -1.42; Mo -2.88 -0.10 0.43; Mo 2.92 -0.08 0.43; Mo 0.93 -2.44 1.57; Mo 1.82 2.53 0.03; Mo -0.93 -0.22 -3.03; Mo -1.87 -2.21 -1.37; Mo 0.91 1.92 2.42; Mo -0.92 -0.50 3.15; Mo 0.88 2.22 -2.34; Mo -1.84 -2.39 1.53; Mo 1.82 -0.22 -3.01; Mo -1.83 1.91 2.43; Mo 1.82 -0.50 3.16; Mo -1.85 2.19 -2.33; Mo -0.04 -4.32 0.02; Mo -3.64 2.45 0.02; Mo 3.63 -2.15 -1.30; Mo 3.65 -2.41 1.53; Mo -0.02 4.41 1.52; Mo -0.01 -2.62 -3.87; Mo -3.66 -0.21 -2.92; Mo 3.64 1.89 2.38; Mo 3.59 2.17 -2.31; Mo -0.01 4.63 -1.30; Mo -3.66 -0.49 3.13; Mo 0.01 -2.93 4.02; Mo -0.02 1.75 -4.73; Mo 0.01 1.43 4.87; Mo -2.77 -4.32 0.02; Mo -4.56 -2.16 -1.31; Mo -0.97 -4.64 -2.31; Mo -4.56 -2.41 1.54; Mo 4.53 -0.23 -2.92; Mo 2.73 -2.61 -3.88; Mo -2.76 -2.62 -3.86; Mo -5.40 -0.08 0.40; Mo 1.77 -4.60 -2.30; Mo 5.43 -0.06 0.37; Mo -4.56 1.92 2.37; Mo -0.92 -4.91 2.37; Mo 4.55 -0.49 3.14; Mo 0.90 -0.67 -5.54; Mo -0.90 3.89 4.03; Mo -2.73 -2.94 4.02; Mo 2.74 -2.93 4.04; Mo 2.72 1.74 -4.73; Mo -2.76 1.75 -4.72; Mo -2.73 1.44 4.86; Mo 2.74 1.42 4.86; Mo -0.93 4.21 -3.86; Mo 0.91 -0.99 5.68; Mo -1.84 -0.67 -5.51; Mo 1.82 3.86 4.02; Mo 1.79 4.20 -3.85; Mo -1.82 -0.99 5.66; Mo 3.62 -0.67 -5.53; Mo 3.64 -0.99 5.68; Mo 0.89 -5.06 -4.71; Mo -6.38 -0.21 -2.91; Mo 0.90 6.33 3.11; Mo -0.94 -3.10 -6.38; Mo -1.84 -5.07 -4.72; Mo -4.57 -0.67 -5.51; Mo 0.91 -5.37 4.85; Mo 1.79 -3.10 -6.38; Mo -4.55 -0.99 5.67; Mo 0.91 3.36 6.53; Mo -0.93 1.27 -7.23; Mo -0.91 -3.44 6.52; Mo 0.88 3.72 -6.38; Mo 5.47 1.43 4.86; Mo -0.91 0.93 7.39; Mo 1.80 1.28 -7.24; Mo -1.82 3.36 6.54; Mo 1.82 -3.44 6.53; Mo -1.84 3.71 -6.38; Mo 1.83 0.93 7.40; Mo -3.67 -3.09 -6.37; Mo 0.00 5.81 5.67; Mo -0.04 -1.14 -8.05; Mo 3.64 3.37 6.53; Mo -3.66 1.27 -7.23; Mo -0.02 6.14 -5.51; Mo -3.64 0.93 7.39; Mo -0.01 -1.48 8.17; Mo 2.70 -1.14 -8.06; Mo -2.76 -1.14 -8.05; Mo 4.53 1.27 -7.24; Mo 4.55 0.93 7.40; Mo 2.72 -1.48 8.18; Mo -2.73 -1.48 8.18; Mo -0.02 -5.53 -7.23; Mo 0.00 -5.88 7.40; Mo -0.03 3.23 -8.88; Mo -0.01 2.85 9.04; Mo 0.87 -3.58 -8.88; Mo -1.85 -3.58 -8.88; Mo 5.43 -1.14 -8.05; Mo -0.91 5.33 8.18; Mo -5.49 -1.14 -8.05; Mo 2.70 3.23 -8.88; Mo -2.76 3.23 -8.88; Mo 2.72 2.85 9.04; Mo 0.89 0.80 -9.79; Mo -2.74 2.85 9.04; Mo 0.90 -3.96 9.03; Mo 1.81 5.33 8.17; Mo -1.84 0.80 -9.78; Mo -1.83 -3.96 9.03; Mo 0.89 0.47 10.00; Mo -1.84 0.47 10.01; Mo 3.62 0.80 -9.78; Mo 3.62 0.47 10.01; Mo -0.93 -1.59 -10.52; Mo -0.88 -1.95 10.56; Mo 1.79 -1.59 -10.52; Mo -4.57 0.80 -9.78; Mo 1.85 -1.95 10.56; Mo -4.57 0.47 10.00; Mo -3.66 -1.59 -10.52; Mo -3.61 -1.95 10.56; Mo -0.93 -6.01 -9.78; Mo 4.52 -1.59 -10.52; Mo 0.94 4.86 10.56; Mo 4.58 -1.95 10.56; Mo -0.93 2.73 -11.37; Mo 0.89 5.22 -10.52; Mo 1.80 2.73 -11.37; Mo 6.35 0.47 10.01; Mo -0.96 2.43 11.59; Mo 1.77 2.43 11.59; Mo -0.02 -4.08 -11.37; Mo -3.66 2.73 -11.37; Mo -0.05 -4.37 11.59; Mo -2.75 -4.08 -11.37; Mo -3.69 2.43 11.59; Mo -0.06 0.41 -12.46; Mo 4.50 2.43 11.59; Mo 2.67 0.41 -12.46; Mo -2.79 0.41 -12.46; Mo 0.92 -2.11 -12.87; Mo -1.81 -2.11 -12.87; Mo 3.65 -2.11 -12.87; Mo 5.40 0.41 -12.46; Mo -5.52 0.41 -12.46; Mo 0.01 4.70 -12.87; Mo -4.54 -2.11 -12.87"}, "run_times": ["relaxations with the learned potential PET-MAD, which propose the guest's sites, 3 runs (128 to 150 atoms): 139 to 382 s each on 16 vCPUs (AMD EPYC).", "r²SCAN relaxation, 13 runs (128 to 151 atoms): 177 to 1,029 s each on 8 vCPUs (AMD EPYC, AMD EPYC 9755, Intel Xeon).", "r²SCAN single point, with a search for lower electronic states, in the DFT code (128 atoms): 340 s on 16 vCPUs (AMD EPYC).", "r²SCAN single point, with a search for lower electronic states, in the DFT code, 9 runs (128 to 151 atoms): 34 to 93 s each on one H100.", "PBEsol stresses of the perfect crystal, for its lattice, in the DFT code (1 atoms): 5 s on 16 vCPUs (AMD EPYC).", "PBEsol single point, with a search for lower electronic states, in the DFT code, 4 runs (128 to 150 atoms): 384 to 1,381 s each on 16 vCPUs (AMD EPYC, AMD EPYC 9755, Intel Xeon, Intel Xeon Platinum 8488C).", "PBEsol single point, with a search for lower electronic states, in the DFT code (128 atoms): 21 s on one H200.", "RPBE stresses of the perfect crystal, for its lattice, in the DFT code (1 atoms): 4 s on 16 vCPUs (AMD EPYC).", "RPBE single point, with a search for lower electronic states, in the DFT code, 4 runs (128 to 150 atoms): 163 to 766 s each on 16 vCPUs (AMD EPYC, Intel Xeon, Intel Xeon 6975P-C).", "RPBE single point, with a search for lower electronic states, in the DFT code, 3 runs (128 to 151 atoms): 17 to 44 s each on one H100.", "r²SCAN single point, with a search for lower electronic states, in the DFT code, 2 runs (150 atoms): 36 to 58 s each on one H200.", "r²SCAN relaxation (150 atoms): 15 s on one H200.", "r²SCAN relaxation, 13 runs (150 to 151 atoms): 32 to 74 s each on one H100.", "PBEsol single point, with a search for lower electronic states, in the DFT code, 2 runs (150 to 151 atoms): 33 to 52 s each on one H100."]}